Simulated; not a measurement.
{"material": "Fm-3m Rb₂Se(110) on P-4m2 Ga₂AsP(100) [zincblende (110)]", "family": "junctions of semiconductors and insulators", "design": {"substrate": "Ga2AsP", "film": "Rb2Se", "fit": 1}, "method": "One abrupt interface between two stoichiometric slabs in vacuum, at 0 K, with the film strained to the substrate. Indices are on the axes of each space group's standard setting. Each crystal was relaxed beforehand in r²SCAN+rVV10 in VASP. The learned potential PET-MAD ranked its faces and endings, and with D3 chose the arrangement, and but for magnetic metals and some other magnets set the film's thinning and inner displacements and each slab's far face, which DFT holds as they are. r²SCAN+rVV10 in our DFT code (PAW, 480 eV, dipole correction) relaxed up to 6 Å on each side of the interface, and the same atoms of each slab alone, for up to three pairs of endings. The values are those of the pair with the highest work of separation less the cost of its two cuts, which is the potential's less what the bare slabs gain in DFT. Band edges are those of the unstrained bulk crystals in HSE06, plus any spin–orbit shift from r²SCAN in VASP, lined up by the atoms' potentials in each slab's middle, and followed to the interface along any field there.", "check_against_measurements": {"summary": "The valence offsets were compared with published measurements on 103 pairs, whatever face was measured, and the conduction offsets on 40, many of them derived from measured gaps. They were 0.91 and 0.93 eV off (root mean square). Half of the valence offsets were within 0.38 eV, but 19 missed by over 1 eV, and the worst by 3.9 eV. Sorted afterwards, those with a face that is said to be made neutral by a partly filled plane, or with a warning of a field, did no better than predicting no change, and those with a gap of over 6 eV were about 1.2 eV off. The work and the dipole are unchecked. About a fifth of the library was added after this comparison: most of its magnets, ordered alloys and semimetals, every crystal of over 24 atoms, and those with Pr, Nd or a noble gas.", "properties": {"valence offset": {"bar": "missed, with a mean error in a change of 0.92 eV, against a bar of 0.35 and 1.76 for predicting no change", "least_change_taken_as_resolved": "0.95 eV"}, "conduction offset": {"bar": "missed, with a mean error in a change of 0.70 eV, against a bar of 0.35 and 1.42 for predicting no change", "least_change_taken_as_resolved": "0.95 eV"}}}, "known_limit": "Our DFT code often warns that a k-mesh, which is shifted off Γ, lacks the crystal's symmetry. For 107 bulk crystals with that warning, the HSE06 gaps were within 0.1 eV of VASP's. Its effect on the slabs is untested.", "warnings": ["Under this face, Ga₂AsP's ordered cell has planes with unlike shares of As and P, where a random alloy's are alike. So its bare levels and the values belong to this ordering and ending, and needn't be the alloy's.", "Ga₂AsP is a small ordered cell, which stands for a crystal whose mixed atoms are usually disordered. Its gap and band edges may differ from a random one's by a few tenths of an eV.", "Nothing tests how far the two crystals would react in time, or whether this interface could be grown. Other faces, endings or oxygen contents can give very different values."], "caution": "Some of these results are doubtful; see the notes after them.", "substrate": {"formula": "Ga2AsP", "space_group": "P-4m2", "lattice_lengths_A": [3.912, 3.912, 5.561], "face": "(100)", "cells_in_the_ending": 1, "outer_planes_before_relaxing": "GaP, GaAs at 2.0 Å", "on_the_relaxed_bare_face": "each element's outermost atom lies at a depth of 0.0 Å for P, 0.5 Å for Ga and 2.1 Å for As", "hse06_gap_eV": 1.76, "r2scan_rvv10_gap_without_spin_orbit_coupling_eV": 1.45, "spin_orbit_coupling_included": true, "bare_ionisation_energy_eV": 5.4, "bare_electron_affinity_eV": 3.64}, "film": {"formula": "Rb2Se", "space_group": "Fm-3m", "lattice_lengths_A": [7.993, 7.993, 7.993], "face": "(110)", "cells_in_the_ending": 1, "outer_planes_before_relaxing": "Rb₂Se, Rb₂Se at 2.8 Å", "on_the_relaxed_bare_face": "each element's outermost atom lies at a depth of 0.0 Å for Rb and 0.2 Å for Se", "note": "The lattice lengths are the unstrained crystal's, and the bare levels the strained film's.", "hse06_gap_eV": 2.63, "r2scan_rvv10_gap_without_spin_orbit_coupling_eV": 2.12, "spin_orbit_coupling_included": true, "bare_ionisation_energy_eV": 4.05, "bare_electron_affinity_eV": 1.42}, "fit": "1 cell of Rb₂Se(110) on 2 of Ga₂AsP(100), with [1-10] along [001], in 43.5 Å² and 69 atoms; the film is strained by −1.6% and −2.1% in the plane and +1.8% along its normal", "values": {"valence_offset_eV": -1.36, "conduction_offset_eV": -0.49, "work_of_separation_J_per_m2": 0.68, "shortest_distance_across_A": 2.46, "interface_dipole_eV": -2.71, "alignment": "staggered (type II), with the lower conduction edge in Rb₂Se and the higher valence edge in Ga₂AsP"}, "standard_errors": {}, "definitions": {"valence_offset_eV": "The film's valence edge less the substrate's.", "conduction_offset_eV": "The film's conduction edge less the substrate's.", "work_of_separation_J_per_m2": "The energy to part the interface into two relaxed slabs, with the film still strained.", "shortest_distance_across_A": "The shortest distance between an atom of the substrate and one of the film.", "interface_dipole_eV": "How far joining raises the film's levels against the substrate's, from where a common vacuum level puts them."}, "search": ["the learned potential PET-MAD, with D3's dispersion, relaxed 32 placings of 2 pairs of endings, and has a work of separation of 0.71 J/m² for this one", "Ga₂AsP ends, before relaxing and in one cell of its face, in GaP, GaAs at 2.0 Å", "Rb₂Se ends, before relaxing and in one cell of its face, in Rb₂Se, Rb₂Se at 2.8 Å", "Ga₂AsP's indices are on its ordered cell's axes, and its (100) is the (110) face of its parent zincblende"], "other_endings": ["in the same DFT with Ga₂AsP ending in GaAs, GaP at 2.0 Å, which ranks 0.11 J/m² behind: valence offset −1.55 eV, conduction offset −0.68 eV, dipole −2.89 eV and work of separation 0.57 J/m², with a bare ionisation energy of 5.38 eV for Ga₂AsP and Se–Ga nearest across (its joined cell's furthest atom, of Rb, moved 2.11 Å; less sure, for a rearranged joined cell)"], "bonding": "shortest distance across 2.46 Å (Se–Ga, the film's atom first); contacts within 1.17 times their covalent radii and 0.7 Å of both atoms' shortest: Se–Ga 2.3 per nm² at 2.46 Å, Rb–P 6.9 per nm² at 3.18–3.69 Å, Rb–Ga 2.3 per nm² at 3.47 Å", "structure": {"cell_A": [[0.0, 5.561, 0.0], [-7.824, 0.0, 0.0], [0.0, 0.0, 56.0]], "symbols": "Ga As Ga P Ga As Ga P Ga As Ga P Ga As Ga P Ga As Ga P Ga As Ga P Ga As Ga P Ga As Ga P Ga As Ga P Ga As Ga P Ga As Ga P Ga As Ga P Rb Rb Se Rb Rb Se Rb Rb Se Rb Rb Se Rb Rb Se Rb Rb Se Rb Rb Se", "substrate_atoms": 48, "positions_from_the_learned_potential_A": [[-1.96, 4.55, 7.98], [-3.91, 0.17, 7.24], [-3.91, 1.43, 9.36], [-1.95, 2.78, 9.51], [-1.95, 4.15, 11.46], [-3.91, 0.04, 11.4], [-3.91, 1.44, 13.39], [-1.96, 2.78, 13.39], [-1.96, 4.12, 15.34], [-3.91, 0.0, 15.34], [-3.91, 1.44, 17.3], [-1.96, 2.78, 17.3], [-1.96, 4.12, 19.26], [-3.91, 0.0, 19.26], [-3.91, 1.44, 21.21], [-1.96, 2.78, 21.21], [-1.96, 4.12, 23.17], [-3.91, 0.0, 23.17], [-3.92, 1.41, 25.16], [-1.97, 2.78, 25.1], [-2.01, 4.11, 27.06], [-3.92, 0.03, 27.19], [-3.89, 1.53, 29.17], [-1.96, 2.9, 29.07], [-5.87, 4.55, 7.98], [-7.82, 0.17, 7.24], [-7.82, 1.43, 9.36], [-5.86, 2.78, 9.51], [-5.86, 4.15, 11.46], [-7.82, 0.04, 11.4], [0.0, 1.44, 13.39], [-5.87, 2.78, 13.39], [-5.87, 4.12, 15.34], [0.0, 0.0, 15.34], [0.0, 1.44, 17.3], [-5.87, 2.78, 17.3], [-5.87, 4.12, 19.26], [0.0, 0.0, 19.26], [0.0, 1.44, 21.21], [-5.87, 2.78, 21.21], [-5.87, 4.12, 23.17], [0.0, 0.0, 23.17], [-0.0, 1.45, 25.1], [-5.86, 2.78, 25.11], [-5.82, 4.11, 27.09], [-0.0, 5.5, 27.03], [-0.03, 1.81, 28.5], [-5.91, 2.87, 29.09], [-1.69, 3.95, 48.74], [-5.47, 3.95, 48.76], [-3.58, 1.17, 48.54], [-5.51, 1.16, 45.79], [-1.63, 1.16, 45.79], [-7.49, 3.95, 45.94], [-1.59, 3.94, 42.96], [-5.56, 3.94, 42.96], [-3.57, 1.16, 42.96], [-5.5, 1.16, 40.09], [-1.64, 1.16, 40.09], [-7.48, 3.94, 40.09], [-1.59, 3.94, 37.21], [-5.56, 3.94, 37.21], [-3.57, 1.16, 37.21], [-5.57, 1.1, 34.46], [-1.65, 1.24, 34.25], [-7.49, 3.96, 34.34], [-0.42, 4.98, 31.0], [-4.97, 3.58, 32.05], [-3.56, 0.75, 31.48]], "relaxed_positions_A": [[-1.96, 4.55, 7.98], [-3.91, 0.17, 7.24], [-3.91, 1.43, 9.36], [-1.95, 2.78, 9.51], [-1.95, 4.15, 11.46], [-3.91, 0.04, 11.4], [-3.91, 1.44, 13.39], [-1.96, 2.78, 13.39], [-1.96, 4.12, 15.34], [-3.91, 0.0, 15.34], [-3.91, 1.44, 17.3], [-1.96, 2.78, 17.3], [-1.96, 4.12, 19.26], [-3.91, 0.0, 19.26], [-3.91, 1.44, 21.21], [-1.96, 2.78, 21.21], [-1.96, 4.12, 23.17], [-3.91, 0.0, 23.17], [-3.92, 1.41, 25.16], [-1.97, 2.78, 25.11], [-2.01, 4.1, 27.07], [-3.91, 0.03, 27.19], [-3.89, 1.52, 29.16], [-1.97, 2.9, 29.09], [-5.87, 4.55, 7.98], [-7.82, 0.17, 7.24], [-7.82, 1.43, 9.36], [-5.86, 2.78, 9.51], [-5.86, 4.15, 11.46], [-7.82, 0.04, 11.4], [0.0, 1.44, 13.39], [-5.87, 2.78, 13.39], [-5.87, 4.12, 15.34], [0.0, 0.0, 15.34], [0.0, 1.44, 17.3], [-5.87, 2.78, 17.3], [-5.87, 4.12, 19.26], [0.0, 0.0, 19.26], [0.0, 1.44, 21.21], [-5.87, 2.78, 21.21], [-5.87, 4.12, 23.17], [0.0, 0.0, 23.17], [-0.0, 1.46, 25.11], [-5.86, 2.78, 25.12], [-5.82, 4.11, 27.09], [-0.0, 5.5, 27.04], [-0.03, 1.82, 28.5], [-5.9, 2.87, 29.1], [-1.68, 3.95, 48.73], [-5.46, 3.96, 48.75], [-3.57, 1.18, 48.53], [-5.5, 1.17, 45.78], [-1.62, 1.17, 45.78], [-7.48, 3.95, 45.93], [-1.58, 3.95, 42.95], [-5.54, 3.95, 42.95], [-3.56, 1.17, 42.95], [-5.49, 1.17, 40.08], [-1.63, 1.17, 40.08], [-7.47, 3.95, 40.08], [-1.58, 3.95, 37.2], [-5.54, 3.95, 37.2], [-3.56, 1.17, 37.2], [-5.56, 1.1, 34.44], [-1.66, 1.23, 34.23], [-7.48, 3.96, 34.37], [-0.42, 5.0, 30.98], [-4.95, 3.59, 32.04], [-3.56, 0.77, 31.48]], "largest_force_eV_per_A": 0.039}, "notes_on_the_results": {"warnings": ["The joined cell has rearranged, moving an atom of Rb in Rb₂Se by 1.6 Å, and another search could end elsewhere."]}, "run_times": ["structure search with the learned potential PET-MAD and D3 (69 atoms): 169 s on 16 vCPUs (AMD EPYC).", "r²SCAN+rVV10 potentials and edges of a bulk crystal in our DFT code, 2 runs (3 to 4 atoms): 5 to 7 s each on 16 vCPUs (AMD EPYC, Intel Xeon).", "HSE06 band edges of a bulk crystal in our DFT code, 2 runs (3 to 4 atoms): 5 to 6 s each on 16 vCPUs (AMD EPYC).", "r²SCAN+rVV10 relaxation of a slab in our DFT code, 5 runs (21 to 69 atoms): 23 to 117 s each on 16 vCPUs (AMD EPYC).", "r²SCAN+rVV10 single point of a slab in our DFT code, 5 runs (21 to 69 atoms): 15 to 194 s each on 16 vCPUs (AMD EPYC, Intel Xeon)."]}